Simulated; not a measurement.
{"series": "added HX (2.9 per nm², or 4/7 for each (1×1) cell of the unreconstructed face), on hydroxylated α-Al₂O₃(0001), with 15.3 bridging OH per nm²", "what_changes": "the halogen X", "about": "These values are gathered from the members' own records, and the series may have further members that aren't given here. A pair of members is compared in the methods that have both. The methods disagree on it if two put it in opposite orders, each by more than any stated margin, and it's otherwise too close to tell if one is within that margin. Signs are counted likewise. A percentage is null where the mean size is within the margin. Agreement between methods doesn't show that they're right.", "quantities": [{"quantity": "the mean energy of HX(g) → HX(surface, split or whole), in eV", "methods_and_checks": ["r²SCAN+rVV10, on the lowest structures that a search on learned potentials and DFT's relaxations found. A mean or a change counts from the starting surface. RPBE, rev-vdW-DF2 and HSE06 are single points on the r²SCAN+rVV10 structures and lattice, and of those only rev-vdW-DF2 has dispersion. The cell keeps the untreated lattice, so a modified layer can be strained. Energies have no zero-point, thermal or spin–orbit terms, and none is a barrier. These values haven't been checked against measurements."], "members": [{"member": "F", "note": "Back bonds broken in the cell: 8 (8 of them to the starting surface's bridging OH, NHₓ or F). Added atoms that lie beneath a neighbour, other than H on N, O or a halogen: 0. Still whole: 0 of the 4 HF. Formed, and still on the surface: 4 H₂O.", "r²SCAN+rVV10": -1.36, "RPBE": -1.08, "rev-vdW-DF2": -1.28, "HSE06": -1.2}, {"member": "Cl", "note": "The added atoms lie on the surface, and break none of its back bonds. Still whole: 1 of the 4 HCl. Formed, and still on the surface: 3 H₂O (3 bonded to an atom of the surface).", "r²SCAN+rVV10": -0.79, "RPBE": -0.31, "rev-vdW-DF2": -0.75, "HSE06": -0.55}], "agreement": {"margin": 0.03, "all methods": {"on_each_member's_sign": {"agree": 2, "disagree": 0}, "on_each_pair's_order": {"agree": 1, "disagree": 0}}, "RPBE against r²SCAN+rVV10": {"on_each_member's_sign": {"agree": 2, "disagree": 0}, "on_each_pair's_order": {"agree": 1, "disagree": 0}, "mean_difference": 0.38, "mean_absolute_difference_as_percent_of_the_mean_size": 35.3, "mean_absolute_difference_in_changes_between_members_as_percent_of_their_mean_size": 35.1}, "rev-vdW-DF2 against r²SCAN+rVV10": {"on_each_member's_sign": {"agree": 2, "disagree": 0}, "on_each_pair's_order": {"agree": 1, "disagree": 0}, "mean_difference": 0.06, "mean_absolute_difference_as_percent_of_the_mean_size": 5.6, "mean_absolute_difference_in_changes_between_members_as_percent_of_their_mean_size": 7.0}, "HSE06 against r²SCAN+rVV10": {"on_each_member's_sign": {"agree": 2, "disagree": 0}, "on_each_pair's_order": {"agree": 1, "disagree": 0}, "mean_difference": 0.2, "mean_absolute_difference_as_percent_of_the_mean_size": 18.6, "mean_absolute_difference_in_changes_between_members_as_percent_of_their_mean_size": 14.0}}}, {"quantity": "the rise of the vacuum level over the slab's inside, in eV", "methods_and_checks": [{"for": ["F"], "about": "r²SCAN+rVV10, on the lowest structures that a search on learned potentials and DFT's relaxations found. A mean or a change counts from the starting surface. RPBE, rev-vdW-DF2 and HSE06 are single points on the r²SCAN+rVV10 structures and lattice, and of those only rev-vdW-DF2 has dispersion. The cell keeps the untreated lattice, so a modified layer can be strained. Energies have no zero-point, thermal or spin–orbit terms, and none is a barrier. These values haven't been checked against measurements. A rebuilt layer's shift of levels depends on the structure that its search ended in, which all the methods share. In 76 such layers a second search moved it by a mean 22% (0.24 eV) in r²SCAN+rVV10, and by up to 2 eV, with a change of sign. It moved 78 plain overlayers' shifts by a mean 4%, and seven of those by 0.05 to 0.5 eV."}, {"for": ["Cl"], "about": "r²SCAN+rVV10, on the lowest structures that a search on learned potentials and DFT's relaxations found. A mean or a change counts from the starting surface. RPBE, rev-vdW-DF2 and HSE06 are single points on the r²SCAN+rVV10 structures and lattice, and of those only rev-vdW-DF2 has dispersion. The cell keeps the untreated lattice, so a modified layer can be strained. Energies have no zero-point, thermal or spin–orbit terms, and none is a barrier. These values haven't been checked against measurements."}], "members": [{"member": "F", "r²SCAN+rVV10": 0.9, "RPBE": 0.87, "rev-vdW-DF2": 0.86, "HSE06": 0.94}, {"member": "Cl", "r²SCAN+rVV10": 2.63, "RPBE": 2.61, "rev-vdW-DF2": 2.53, "HSE06": 2.7}], "agreement": {"margin": 0.03, "all methods": {"on_each_member's_sign": {"agree": 2, "disagree": 0}, "on_each_pair's_order": {"agree": 1, "disagree": 0}}, "RPBE against r²SCAN+rVV10": {"on_each_member's_sign": {"agree": 2, "disagree": 0}, "on_each_pair's_order": {"agree": 1, "disagree": 0}, "mean_difference": -0.025, "mean_absolute_difference_as_percent_of_the_mean_size": 1.4, "mean_absolute_difference_in_changes_between_members_as_percent_of_their_mean_size": 0.6}, "rev-vdW-DF2 against r²SCAN+rVV10": {"on_each_member's_sign": {"agree": 2, "disagree": 0}, "on_each_pair's_order": {"agree": 1, "disagree": 0}, "mean_difference": -0.07, "mean_absolute_difference_as_percent_of_the_mean_size": 4.0, "mean_absolute_difference_in_changes_between_members_as_percent_of_their_mean_size": 3.5}, "HSE06 against r²SCAN+rVV10": {"on_each_member's_sign": {"agree": 2, "disagree": 0}, "on_each_pair's_order": {"agree": 1, "disagree": 0}, "mean_difference": 0.055, "mean_absolute_difference_as_percent_of_the_mean_size": 3.1, "mean_absolute_difference_in_changes_between_members_as_percent_of_their_mean_size": 1.7}}}, {"quantity": "the energy to take off AlX₃(g), in eV", "methods_and_checks": ["r²SCAN+rVV10. Each value is one local removal from the lowest structure that a search found, with ligands from within 5 Å. What stays behind was only relaxed, so a value is an upper bound, and can jump by several eV between members with the atom that was within reach and how well its hole heals. All the methods share those structures, so their agreement doesn't make such a jump a trend in etching. None has been checked against a measurement. RPBE, rev-vdW-DF2 and HSE06 are single points on the r²SCAN+rVV10 structures and lattice, and of those only rev-vdW-DF2 has dispersion. The cell keeps the untreated lattice, so a modified layer can be strained. Energies have no zero-point, thermal or spin–orbit terms, and none is a barrier."], "members": [{"member": "F", "note": "Bonds cut: 6 Al–O and 6 Al–F. It had none of its 3 ligands, and took 3 from other atoms.", "r²SCAN+rVV10": 8.17, "RPBE": 5.06, "rev-vdW-DF2": 7.01, "HSE06": 6.96}, {"member": "Cl", "note": "Bonds cut: 6 Al–O and 2 Cl–H. It had none of its 3 ligands, and took 3 from other atoms.", "r²SCAN+rVV10": 4.1, "RPBE": 2.42, "rev-vdW-DF2": 3.81, "HSE06": 3.34}], "agreement": {"margin": 0.03, "all methods": {"on_each_member's_sign": {"agree": 2, "disagree": 0}, "on_each_pair's_order": {"agree": 1, "disagree": 0}}, "RPBE against r²SCAN+rVV10": {"on_each_member's_sign": {"agree": 2, "disagree": 0}, "on_each_pair's_order": {"agree": 1, "disagree": 0}, "mean_difference": -2.4, "mean_absolute_difference_as_percent_of_the_mean_size": 39.0, "mean_absolute_difference_in_changes_between_members_as_percent_of_their_mean_size": 35.1}, "rev-vdW-DF2 against r²SCAN+rVV10": {"on_each_member's_sign": {"agree": 2, "disagree": 0}, "on_each_pair's_order": {"agree": 1, "disagree": 0}, "mean_difference": -0.725, "mean_absolute_difference_as_percent_of_the_mean_size": 11.8, "mean_absolute_difference_in_changes_between_members_as_percent_of_their_mean_size": 21.4}, "HSE06 against r²SCAN+rVV10": {"on_each_member's_sign": {"agree": 2, "disagree": 0}, "on_each_pair's_order": {"agree": 1, "disagree": 0}, "mean_difference": -0.985, "mean_absolute_difference_as_percent_of_the_mean_size": 16.1, "mean_absolute_difference_in_changes_between_members_as_percent_of_their_mean_size": 11.1}}}, {"quantity": "the energy to take off H₂O(g), in eV", "methods_and_checks": ["r²SCAN+rVV10. Each value is one local removal from the lowest structure that a search found, with ligands from within 5 Å. What stays behind was only relaxed, so a value is an upper bound, and can jump by several eV between members with the atom that was within reach and how well its hole heals. All the methods share those structures, so their agreement doesn't make such a jump a trend in etching. None has been checked against a measurement. RPBE, rev-vdW-DF2 and HSE06 are single points on the r²SCAN+rVV10 structures and lattice, and of those only rev-vdW-DF2 has dispersion. The cell keeps the untreated lattice, so a modified layer can be strained. Energies have no zero-point, thermal or spin–orbit terms, and none is a barrier."], "members": [{"member": "F", "note": "Bonds cut: none. It had 2 of its 2 ligands already.", "r²SCAN+rVV10": 0.71, "RPBE": 0.27, "rev-vdW-DF2": 0.65, "HSE06": 0.5}, {"member": "Cl", "note": "Bonds cut: 2 Al–O and 1 Cl–H. It had 2 of its 2 ligands already.", "r²SCAN+rVV10": 1.36, "RPBE": 0.77, "rev-vdW-DF2": 1.28, "HSE06": 1.06}], "agreement": {"margin": 0.03, "all methods": {"on_each_member's_sign": {"agree": 2, "disagree": 0}, "on_each_pair's_order": {"agree": 1, "disagree": 0}}, "RPBE against r²SCAN+rVV10": {"on_each_member's_sign": {"agree": 2, "disagree": 0}, "on_each_pair's_order": {"agree": 1, "disagree": 0}, "mean_difference": -0.515, "mean_absolute_difference_as_percent_of_the_mean_size": 49.8, "mean_absolute_difference_in_changes_between_members_as_percent_of_their_mean_size": 23.1}, "rev-vdW-DF2 against r²SCAN+rVV10": {"on_each_member's_sign": {"agree": 2, "disagree": 0}, "on_each_pair's_order": {"agree": 1, "disagree": 0}, "mean_difference": -0.07, "mean_absolute_difference_as_percent_of_the_mean_size": 6.8, "mean_absolute_difference_in_changes_between_members_as_percent_of_their_mean_size": 3.1}, "HSE06 against r²SCAN+rVV10": {"on_each_member's_sign": {"agree": 2, "disagree": 0}, "on_each_pair's_order": {"agree": 1, "disagree": 0}, "mean_difference": -0.255, "mean_absolute_difference_as_percent_of_the_mean_size": 24.6, "mean_absolute_difference_in_changes_between_members_as_percent_of_their_mean_size": 13.8}}}]}